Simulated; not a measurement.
{"subject": "Segregation of S to the Σ5 (210)[001] symmetric tilt boundary of Cu (fcc)", "series": ["Guests at the Σ5 (210)[001] symmetric tilt boundary of Cu (fcc), in which the guest changes", "S at the grain boundaries of Cu (fcc), in which the boundary changes", "S at the Σ5 (210)[001] symmetric tilt boundary of fcc metals, in which the host changes"], "method": "Plane-wave PAW r²SCAN, at a cutoff of 450 eV, with no spin–orbit coupling, zero-point energy or entropy. The periodic cell has 180 sites and one guest for every 0.86 nm² of the boundary, 8.8 Å from its images. Its size is fixed, and its second boundary, whose atoms are held, is 12.3 Å away. The learned potential PET-MAD proposed forms at the boundary from 47 starts. r²SCAN relaxed 7 of those forms, mostly the likeliest to be lowest. The perfect crystal, in a cell of 108 sites, was searched likewise. The starts had the guest both on sites and in holes, and an atom that it replaces goes to the perfect crystal. A guest beside a vacancy wasn't tried, and a large one may lie lower there. Relaxations ran to 0.015 eV/Å, looser than the program's default, on 4 k-points with a Gaussian smearing of 0.25 eV. Each energy is a single point on 27 k-points, at a smearing of 0.15 eV, with a search for lower electronic states, extrapolated to no smearing. In those the program solves a few k-points and interpolates to the rest, which isn't its default, and the search's trials take a coarser mesh. The other cells' meshes are about as dense. The other methods are such single points on r²SCAN's lowest structures, scaled to their own volume of Cu: PBEsol (360 eV, lengths × 0.9964) and RPBE (360 eV, lengths × 1.0269). Neighbours are an element's atoms up to 1.25 times as far as its nearest. A segregation energy is a form's energy less that of the guest's lowest form in the perfect crystal, so a negative one means that the boundary binds it. Whether the guest would dissolve or precipitate isn't tested.", "known_errors": "In our tests on 14 cases in metals, twice the area moved the lowest segregation energy by 0.04 eV on average (6% of the mean size, and at most 0.20 eV), and the change in the work of separation by 0.05 eV on average (5% of the mean size, and at most 0.39 eV). Harder searches on other potentials found a form over 0.05 eV lower, in the bulk or at the boundary, in none of 40 random cases, and on the faces in 1 of 40.", "lab_check": "This sort missed its lab check, of segregation energies in metals. Differences between guests' enthalpies in one metal were off by 0.43 eV, or 139% of their measured size. The median of three of our higher-energy boundaries stood for a polycrystal. Ours is the lowest site's energy at 0 K, while a measurement is made hot, and averages over many sites.", "clean_boundary": {"method": "r²SCAN", "crystal": "fcc", "sigma": 5, "disorientation_deg": 36.87, "energy_J_m2": 0.999, "excess_volume_A": 0.35, "work_of_separation_J_m2": 2.86, "roomiest_hole_radius_A": 2.02, "roomiest_hole_radius_in_the_bulk_A": 1.79, "repeat_in_coincidence_cells": 1, "found_by": "A search of 1,082 trials on interatomic potentials, ranked by the learned PET-MAD, varied the grains' slide, the boundary's number of atoms and its repeat, at the crystal's composition. r²SCAN relaxed the lowest candidates, and this is the lowest of those that ended soundly, or the simplest that ties with it."}, "in_the_perfect_crystal": [{"form": "in place of Cu", "r²SCAN": {"site_without_the_guest": {"neighbours": "12 Cu at a mean 2.53 Å", "Voronoi_volume_A3": 11.4}, "guest_to_neighbours_A": {"Cu": [2.55, 2.55, 2.55, 2.56, 2.56, 2.56, 2.56, 2.56, 2.57, 2.57, 2.57, 2.57]}, "guest_Voronoi_volume_A3": 11.9, "largest_move_of_the_host_A": 0.04, "guest_Bader_charge_e": -0.75}}, {"form": "interstitial", "r²SCAN": {"nearest_site_of_the_clean_cell_A": 1.5, "guest_to_neighbours_A": {"Cu": [2.08, 2.12, 2.13, 2.14, 2.16, 2.23]}, "guest_Voronoi_volume_A3": 9.6, "largest_move_of_the_host_A": 0.58, "guest_Bader_charge_e": -0.8, "above_the_lowest_eV": 1.96}}], "at_the_boundary": [{"form": "in place of Cu, 1.1 Å from the plane", "such_places_per_nm2": 13.99, "r²SCAN": {"site_without_the_guest": {"neighbours": "10 Cu at a mean 2.49 Å", "Voronoi_volume_A3": 11.8}, "guest_to_neighbours_A": {"Cu": [2.22, 2.36, 2.36, 2.37, 2.37, 2.48, 2.48, 2.74, 2.76]}, "guest_Voronoi_volume_A3": 11.8, "largest_move_of_the_host_A": 0.2, "guest_Bader_charge_e": -0.81, "segregation_energy_eV": -1.16}}, {"form": "interstitial, on the plane", "such_places_per_nm2": 7.0, "r²SCAN": {"nearest_site_of_the_clean_cell_A": 2.01, "guest_to_neighbours_A": {"Cu": [2.22, 2.22, 2.3, 2.3, 2.3, 2.3, 2.33, 2.75, 2.75]}, "guest_Voronoi_volume_A3": 10.4, "largest_move_of_the_host_A": 0.3, "guest_Bader_charge_e": -0.82, "segregation_energy_eV": -0.8}}, {"form": "on a site of Cu, whose atom it has pushed into a hole, 1.1 Å from the plane", "such_places_per_nm2": 13.99, "r²SCAN": {"site_without_the_guest": {"neighbours": "10 Cu at a mean 2.49 Å", "Voronoi_volume_A3": 11.8}, "guest_to_neighbours_A": {"Cu": [2.24, 2.37, 2.4, 2.43, 2.44, 2.45, 2.46, 2.48]}, "guest_Voronoi_volume_A3": 12.0, "largest_move_of_the_host_but_for_the_pushed_atom_A": 0.33, "guest_Bader_charge_e": -0.79, "segregation_energy_eV": -0.73}}, {"form": "in place of Cu, 0.6 Å from the plane", "such_places_per_nm2": 13.99, "r²SCAN": {"site_without_the_guest": {"neighbours": "11 Cu at a mean 2.55 Å", "Voronoi_volume_A3": 12.5}, "guest_off_that_site_A": 1.13, "guest_to_neighbours_A": {"Cu": [2.32, 2.32, 2.33, 2.36, 2.37, 2.39, 2.86, 2.87]}, "guest_Voronoi_volume_A3": 13.0, "largest_move_of_the_host_A": 0.29, "guest_Bader_charge_e": -0.73, "segregation_energy_eV": -0.49}}, {"form": "in place of Cu, on the plane (the roomiest site)", "such_places_per_nm2": 7.0, "r²SCAN": {"site_without_the_guest": {"neighbours": "12 Cu at a mean 2.63 Å", "Voronoi_volume_A3": 13.3}, "guest_off_that_site_A": 0.56, "guest_to_neighbours_A": {"Cu": [2.33, 2.34, 2.47, 2.49, 2.51, 2.54, 2.91]}, "guest_Voronoi_volume_A3": 13.8, "largest_move_of_the_host_A": 0.15, "guest_Bader_charge_e": -0.73, "segregation_energy_eV": -0.43}}, {"form": "near a site of Cu, whose atom it has pushed into a hole, on the plane", "such_places_per_nm2": 7.0, "r²SCAN": {"site_without_the_guest": {"neighbours": "12 Cu at a mean 2.63 Å", "Voronoi_volume_A3": 13.3}, "guest_off_that_site_A": 0.93, "guest_to_neighbours_A": {"Cu": [2.23, 2.24, 2.24, 2.28, 2.28]}, "guest_Voronoi_volume_A3": 12.6, "largest_move_of_the_host_but_for_the_pushed_atom_A": 0.26, "guest_Bader_charge_e": -0.72, "segregation_energy_eV": -0.39}}, {"form": "in place of Cu, 3.4 Å from the plane (the tightest site)", "such_places_per_nm2": 13.99, "r²SCAN": {"site_without_the_guest": {"neighbours": "12 Cu at a mean 2.53 Å", "Voronoi_volume_A3": 11.4}, "guest_to_neighbours_A": {"Cu": [2.36, 2.44, 2.46, 2.46, 2.46, 2.47, 2.48, 2.53, 2.7, 2.71]}, "guest_Voronoi_volume_A3": 11.8, "largest_move_of_the_host_A": 0.33, "guest_Bader_charge_e": -0.75, "segregation_energy_eV": -0.07}}], "lowest_form": {"segregation_energy_eV": {"r²SCAN": -1.16, "PBEsol": -1.08, "RPBE": -0.97}, "agreement": "The methods agree on the sign. In r²SCAN, PBEsol and RPBE the boundary binds the guest. They span 0.19 eV, or 16% of the largest."}, "cohesion": {"method": "The cell is parted at the weakest cut that was found for the clean boundary (others may be as weak) by 13 Å of vacuum, with a dipole correction, and relaxed. The change in the work of separation is the guest's energy on the faces less that in its lowest form at the boundary (Rice and Wang's measure), so a positive one strengthens it and a negative one embrittles it. This is ideal brittle parting, with no plasticity, and it matters only as far as the guest gathers there. r²SCAN relaxed 4 of the potential's forms on the faces.", "lab_check": "This sort passed its lab check, of the sign of a guest's effect on cohesion in metals. Most of those measurements are loose, and the size of the change is unchecked.", "with_the_guest_in_its_lowest_form_on_or_just_under_either_face": {"form": "added, 0.7 Å beyond the outermost plane of a face", "r²SCAN": {"guest_to_neighbours_A": {"Cu": [2.41, 2.42, 2.42, 2.42, 2.45, 2.45]}, "largest_move_of_the_host_A": 0.12, "guest_Bader_charge_e": -0.78, "change_in_work_function_eV": 0.12, "segregation_energy_eV": -2.64}, "change_in_work_of_separation_eV_per_guest": {"r²SCAN": -1.48, "PBEsol": -1.37, "RPBE": -1.25}, "at_this_coverage": {"r²SCAN": {"J_m2": -0.28, "percent_of_the_clean_work": -9.7}}, "agreement": "The methods agree on the sign. In r²SCAN, PBEsol and RPBE it lowers the work of separation of the boundary. They span 0.23 eV, or 16% of the largest."}, "with_the_guest_left_where_that_cut_finds_it": {"form": "1.2 Å beyond the outermost plane of a face, with one Cu site left empty on the other face", "r²SCAN": {"site_without_the_guest": {"neighbours": "6 Cu at a mean 2.46 Å"}, "guest_to_neighbours_A": {"Cu": [2.19, 2.19, 2.24]}, "largest_move_of_the_host_A": 0.12, "guest_Bader_charge_e": -0.71, "change_in_work_function_eV": 0.4, "segregation_energy_eV": -2.48}, "change_in_work_of_separation_eV_per_guest": {"r²SCAN": -1.32, "PBEsol": -1.13, "RPBE": -1.25}, "at_this_coverage": {"r²SCAN": {"J_m2": -0.25, "percent_of_the_clean_work": -8.6}}, "agreement": "The methods agree on the sign. In r²SCAN, PBEsol and RPBE it lowers the work of this parting, which isn't the easiest. They span 0.19 eV, or 14% of the largest."}}, "structure": {"about": "The lowest form at the boundary, relaxed in r²SCAN, in Å, from the guest outwards. The boundary is normal to z.", "cell": [[10.727, 0.0, 0.0], [3.576, 7.995, 0.0], [0.0, 0.0, 24.686]], "atoms": "S 0.00 0.00 0.00; Cu 0.01 0.17 2.21; Cu 0.01 -2.32 -0.44; Cu -1.81 -0.74 -1.33; Cu 1.81 -0.73 -1.34; Cu 0.00 0.92 -2.18; Cu -1.76 1.70 -0.38; Cu 1.76 1.71 -0.38; Cu -1.90 -1.52 1.26; Cu 1.92 -1.52 1.26; Cu 0.00 2.78 1.28; Cu 0.01 -1.53 -2.98; Cu -0.01 3.30 -1.35; Cu 3.62 0.12 0.09; Cu -3.63 0.12 0.10; Cu 0.02 -2.26 2.92; Cu -1.79 1.74 2.89; Cu 1.79 1.75 2.89; Cu -1.78 0.09 -3.75; Cu 1.78 0.09 -3.75; Cu -1.78 -3.08 -2.19; Cu 1.79 -3.10 -2.19; Cu -1.76 -0.70 3.76; Cu 1.77 -0.69 3.77; Cu 1.78 2.49 -2.92; Cu -1.78 2.49 -2.93; Cu -1.79 -3.87 0.09; Cu -3.56 0.90 -2.18; Cu 3.57 0.91 -2.18; Cu 3.57 0.15 2.36; Cu 3.59 -2.29 -0.49; Cu 1.82 -3.88 0.09; Cu -3.58 0.13 2.36; Cu -3.60 -2.29 -0.47; Cu -3.58 2.56 1.23; Cu 3.59 2.58 1.23; Cu 0.00 0.93 4.55; Cu -1.75 -3.84 2.37; Cu 0.00 1.69 -4.55; Cu -3.56 -1.50 -2.94; Cu 3.56 -1.50 -2.95; Cu 1.80 -3.87 2.36; Cu -3.55 3.25 -1.35; Cu 3.57 3.27 -1.33; Cu 0.00 3.31 3.79; Cu 3.58 -2.26 2.96; Cu -3.59 -2.28 2.94; Cu 0.00 -0.70 -5.35; Cu -1.79 -2.31 -4.57; Cu 0.00 -3.92 -3.75; Cu 1.79 -2.31 -4.57; Cu -5.36 -0.73 -1.37; Cu 0.00 -1.48 5.39; Cu 5.37 1.72 -0.48; Cu -5.38 -1.44 1.24; Cu -1.78 -3.06 4.64; Cu 1.79 -3.06 4.64; Cu -3.57 0.93 4.63; Cu 3.57 0.93 4.63; Cu -3.57 1.70 -4.56; Cu 3.57 1.69 -4.56; Cu -3.58 3.29 3.81; Cu 3.59 3.30 3.80; Cu 1.78 2.51 5.38; Cu -1.78 2.51 5.38; Cu 5.37 1.73 2.91; Cu -1.77 0.12 6.18; Cu 1.78 0.12 6.18; Cu -3.57 -0.70 -5.34; Cu 3.58 -0.70 -5.35; Cu -1.79 0.91 -6.15; Cu 1.79 0.90 -6.16; Cu -3.57 -3.91 -3.76; Cu 3.58 -3.91 -3.75; Cu -1.79 3.29 -5.34; Cu 1.79 3.29 -5.34; Cu 5.36 0.10 -3.76; Cu -5.37 -3.09 -2.20; Cu 5.37 2.49 -2.94; Cu -5.36 -0.70 3.80; Cu -3.56 -1.48 5.39; Cu -5.38 -3.88 0.09; Cu 3.57 -1.47 5.40; Cu 0.00 -3.10 -6.16; Cu -5.40 -3.84 2.37; Cu 0.00 1.71 6.98; Cu 0.00 -3.88 6.20; Cu -1.79 -1.49 -6.97; Cu 1.79 -1.49 -6.97; Cu 0.00 2.50 -6.96; Cu -5.36 -2.30 -4.56; Cu -1.78 -2.28 7.01; Cu 1.79 -2.28 7.01; Cu 0.00 0.09 -7.72; Cu -5.37 -3.06 4.64; Cu -3.58 -3.09 -6.15; Cu 3.58 -3.09 -6.15; Cu 0.00 -0.68 7.79; Cu 5.36 2.51 5.39; Cu -3.57 1.72 7.01; Cu 3.57 1.72 7.01; Cu -3.57 -3.88 6.19; Cu 3.58 -3.88 6.20; Cu 5.37 0.12 6.20; Cu 5.37 0.91 -6.16; Cu -3.57 2.51 -6.96; Cu 3.58 2.51 -6.97; Cu 5.37 3.29 -5.34; Cu -3.57 0.09 -7.72; Cu 3.58 0.09 -7.72; Cu -3.57 -0.68 7.78; Cu 3.58 -0.68 7.79; Cu 1.79 3.31 7.78; Cu -1.78 3.31 7.78; Cu -1.78 0.92 8.59; Cu 1.79 0.92 8.60; Cu -1.79 -3.91 -7.72; Cu 1.79 -3.91 -7.72; Cu 0.00 -2.27 -8.56; Cu -1.78 1.73 -8.56; Cu 1.79 1.73 -8.56; Cu -5.36 -1.49 -6.97; Cu -5.36 -2.27 7.01; Cu 0.00 -3.08 8.60; Cu -3.57 -2.27 -8.56; Cu 3.58 -2.27 -8.56; Cu -1.78 -0.70 -9.45; Cu 1.79 -0.70 -9.45; Cu -1.78 -1.48 9.41; Cu 1.79 -1.48 9.41; Cu 0.00 2.51 9.40; Cu -3.57 -3.08 8.60; Cu 3.58 -3.08 8.60; Cu 0.00 3.30 -9.45; Cu 5.37 3.31 7.79; Cu 0.00 0.89 -9.99; Cu 0.00 0.10 10.16; Cu -5.36 -3.91 -7.72; Cu 5.37 0.92 8.60; Cu 5.37 1.73 -8.56; Cu -3.57 2.52 9.41; Cu 3.58 2.52 9.41; Cu -1.78 -3.11 -9.99; Cu 1.79 -3.11 -9.99; Cu -3.57 3.30 -9.45; Cu 3.58 3.30 -9.45; Cu -3.57 0.89 -9.99; Cu 3.58 0.89 -9.99; Cu -3.57 0.10 10.16; Cu 3.58 0.10 10.16; Cu -5.36 -0.70 -9.45; Cu -5.36 -1.48 9.41; Cu -1.79 -3.90 10.16; Cu 1.79 -3.90 10.16; Cu 0.00 -1.56 -11.12; Cu 0.00 -2.26 11.01; Cu -1.78 1.74 11.00; Cu 1.79 1.74 11.00; Cu -1.78 2.43 -11.12; Cu 1.79 2.43 -11.12; Cu -5.36 -3.11 -9.99; Cu -3.57 -1.56 -11.12; Cu 3.58 -1.56 -11.12; Cu -3.57 -2.26 11.00; Cu 3.58 -2.26 11.01; Cu -1.78 -0.70 11.89; Cu 1.79 -0.70 11.89; Cu -5.36 -3.90 10.16; Cu 0.00 0.89 -12.25; Cu 0.00 3.30 11.89; Cu 5.37 1.74 11.00; Cu 5.37 2.43 -11.12; Cu -1.78 -3.11 -12.25; Cu 1.79 -3.11 -12.25; Cu -3.57 0.89 -12.25; Cu 3.58 0.89 -12.25; Cu -3.57 3.30 11.89; Cu 3.58 3.30 11.89; Cu -5.36 -0.70 11.89; Cu -5.36 -3.11 -12.25"}, "run_times": ["relaxations with the learned potential PET-MAD, which propose the guest's sites, 3 runs (108 to 180 atoms): 130 to 376 s each on 16 vCPUs (AMD EPYC).", "r²SCAN relaxation, 13 runs (108 to 181 atoms): 79 to 429 s each on 8 vCPUs (AMD EPYC).", "r²SCAN single point, with a search for lower electronic states, in the DFT code (108 atoms): 354 s on 16 vCPUs (AMD EPYC).", "r²SCAN single point, with a search for lower electronic states, in the DFT code, 7 runs (108 to 181 atoms): 29 to 73 s each on one H200.", "PBEsol stresses of the perfect crystal, for its lattice, in the DFT code (1 atoms): 4 s on 16 vCPUs (AMD EPYC).", "PBEsol single point, with a search for lower electronic states, in the DFT code, 2 runs (108 atoms): 319 to 324 s each on 8 vCPUs (AMD EPYC).", "RPBE stresses of the perfect crystal, for its lattice, in the DFT code (1 atoms): 5 s on 16 vCPUs (AMD EPYC).", "RPBE single point, with a search for lower electronic states, in the DFT code, 2 runs (108 atoms): 350 to 466 s each on 8 vCPUs (AMD EPYC).", "r²SCAN single point, with a search for lower electronic states, in the DFT code, 4 runs (180 to 181 atoms): 61 to 94 s each on one H100.", "PBEsol single point, with a search for lower electronic states, in the DFT code (180 atoms): 42 s on one H100.", "PBEsol single point, with a search for lower electronic states, in the DFT code (180 atoms): 28 s on one H200.", "RPBE single point, with a search for lower electronic states, in the DFT code (180 atoms): 29 s on one H200.", "RPBE single point, with a search for lower electronic states, in the DFT code (180 atoms): 31 s on one H100.", "r²SCAN relaxation (180 atoms): 21 s on one H200.", "r²SCAN relaxation, 5 runs (180 to 181 atoms): 192 to 298 s each on 16 vCPUs (AMD EPYC).", "r²SCAN single point, with a search for lower electronic states, in the DFT code, 3 runs (180 to 181 atoms): 642 to 710 s each on 32 vCPUs (AMD EPYC).", "PBEsol single point, with a search for lower electronic states, in the DFT code, 3 runs (180 to 181 atoms): 564 to 823 s each on 16 vCPUs (AMD EPYC).", "RPBE single point, with a search for lower electronic states, in the DFT code, 3 runs (180 to 181 atoms): 585 to 724 s each on 16 vCPUs (AMD EPYC)."]}